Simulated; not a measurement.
{"material": "Ce(111) on Ti-ended Ti₅Si₃(10−11) (Mn₅Si₃ structure)", "family": "metal films on silicides and a germanide", "design": {"metal": "Ce(111)", "substrate": "Ti5Si3(10-11):Ti"}, "method": "The DFT code. r²SCAN+rVV10 with PAW at 450 eV, with spin where the film is Fe, Co, Ni or Cr. A film of four planes (six for Ga, Sb and Bi) is strained to share a cell with the ceramic's slab, usually of up to 140 atoms. PET-MAD picks the best of 16 placings, and DFT relaxes the ceramic's upper half and the film's two nearest planes, with the rest of the film rigid. Each material's crystal and surface energy were calculated once beforehand, and aren't among a design's timed runs.", "check_against_measurements": {"summary": "No measurement of wetting was found for these crystals, so the values are unchecked. On insulating oxides and halides, the same method's changes were 0.73 J/m² off, against 0.84 for predicting none.", "properties": {}}, "no_result": "A structure did not settle.", "run_times": ["search of a film's placings with PET-MAD (144 atoms): 109 s on 16 vCPUs (AMD EPYC).", "r²SCAN+rVV10 relaxation of a slab, 8 runs (48 to 144 atoms): 1,264 to 6,728 s each on 16 vCPUs (AMD EPYC, Intel Xeon).", "r²SCAN+rVV10 relaxation of a slab (96 atoms): 107 s on 16 vCPUs (Intel Xeon)."]}